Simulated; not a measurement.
{"property": "ideal tensile strength", "host": "AuSn", "host_structure": "NiAs-type", "load": "tension along [2 -1 -1 0]", "series": ["Ideal strengths of NiAs-type AuSn", "The ideal strength of NiAs-type crystals in tension along [2 -1 -1 0]"], "definition": "The crystal is stretched along [2 -1 -1 0], which is z, with its atoms and the other five stresses relaxed. The x axis is along [0 0 0 1]. The ideal strength is the first peak of the true stress against the engineering strain, along a path that keeps the cell's periodicity and the symmetry that the load leaves. It is an upper bound for a crystal with no defects, and real ones usually fail far below it.", "method": "r²SCAN, PBEsol and RPBE each relaxed the crystal and followed its own path, in VASP 6.6.1 (a patched build), in a cell of 4 atoms with 2,304 k-points and Methfessel–Paxton smearing of 0.2 eV. All values are from plane waves to 600 eV and the PAW datasets Au_sv_GW and Sn_d_GW. Stresses were corrected for the basis's Pulay stress. An optimiser of ours relaxed whatever the load's symmetry leaves free, until what was left should change the stress by about 1% or 0.02 GPa, though a point, even the peak, can be some 6% high where the crystal is about to give way. The highest point was then nudged, within that symmetry, and relaxed again more tightly. A fall of under 2% or 0.12 GPa isn't counted as a peak. The peak is the highest calculated point, so its strain can be off by half a step, and its stress can be about 2% low. The runs had no spin. r²SCAN's path was tested near its highest stress, and further back if it was unstable there. The test took the phonons by finite displacements (Phonopy), at the 8 wavevectors of a supercell of 32 atoms with 108 k-points, and long waves in every direction from the elastic constants under that stress. It misses instabilities at other wavevectors, and any that has healed by that strain. Wavevectors are in the conventional cell's reciprocal vectors. A long wave's stiffness isn't given where a phonon at Γ is imaginary. There is no spin–orbit coupling, zero-point motion or temperature.", "known_errors": "On the cases calculated so far, the main method missed its check against published measurements, most of them taken from abstracts or at second hand: the limit in tension should be at least the strength of the best whiskers, nanowires and sheets, and was 2.4 times that at the median of 31 axes. But it was over 10% below in 5, mostly fcc metals along [1 1 0], whose measurements are themselves doubtful. Over all, the order was right in 84% of the pairs whose measurements differ by over 30%. In a sample of cases, a finer k-mesh with less smearing moved most peaks by under 1%, but several metals' by up to 7%. Where a curve pauses, the mesh can also decide whether that pause counts as the first peak, and so change the value severalfold. Single points in a second code, our DFT code, on the same structures gave most peak stresses within 2%, and all over 1 GPa within 6%. A metal's first slope is less certain than its peak. ", "doubts": ["Some of these results are doubtful; see the notes after them."], "peak_stress_GPa": {"r2SCAN": 7.76, "PBEsol": 9.03, "RPBE": 5.94}, "agreement": "The methods span 3.09 GPa, or 41% of their mean size.", "strain_at_the_peak_percent": {"r2SCAN": 50.0, "PBEsol": 45.0, "RPBE": 47.5}, "how_the_path_ends": {"r2SCAN and RPBE": "The stress passes through a smooth peak.", "PBEsol": "The stress falls steeply or the crystal gives way between the peak and a strain of 46.2%."}, "earlier_instability": "In r²SCAN the path becomes unstable at about 10.2% strain and 4.43 GPa, which is 57% of its highest stress, by a soft phonon at q = (0.5, 0, 0). Beyond that the crystal would leave this path. It may fail there, or turn into a less symmetric form that carries more, which wasn't followed.", "peak_stress_over_modulus_under_this_load_r2SCAN": 0.148, "unstrained_crystal": {"space_group": "P6_3/mmc (194)", "conventional_cell_to_which_the_indices_refer": {"r2SCAN": {"a_ang": 4.357, "c_ang": 5.607, "gamma": 120.0}, "PBEsol": {"a_ang": 4.333, "c_ang": 5.552, "gamma": 120.0}, "RPBE": {"a_ang": 4.461, "c_ang": 5.725, "gamma": 120.0}}, "modulus_under_this_load_from_the_elastic_constants_r2SCAN_GPa": 52, "the_same_from_a_parabola_through_the_path's_first_three_points_r2SCAN_GPa": 58, "structure_r2SCAN": {"cell_ang": [[0.0, 0.0, 4.357], [0.0, -3.773, -2.179], [5.607, 0.0, 0.0]], "atoms_ang": ["Au 0.000 0.000 0.000", "Au 2.803 0.000 0.000", "Sn 1.402 -2.516 0.000", "Sn 4.205 -1.258 2.179"]}}, "path_r2SCAN": {"columns": ["strain_percent", "stress_GPa", "energy_meV_per_atom", "volume_change_percent", "strain_along_x_percent", "strain_along_y_percent", "the_Au–Sn_bond_that_stretches_most_ang"], "rows": ["0.0 | -0.02 | 0.0 | 0.0 | 0.0 | 0.0 | 2.88", "1.0 | 0.56 | 0.4 | 0.3 | -0.2 | -0.6 | 2.885", "2.5 | 1.41 | 2.6 | 0.7 | -0.4 | -1.4 | 2.894", "5.0 | 2.43 | 9.5 | 1.1 | -0.7 | -3.1 | 2.909", "7.5 | 3.34 | 19.3 | 1.5 | -1.1 | -4.6 | 2.926", "10.0 | 4.36 | 32.3 | 2.0 | -1.5 | -5.8 | 2.95", "12.5 | 5.07 | 48.0 | 2.5 | -2.0 | -7.0 | 2.977", "15.0 | 5.48 | 65.2 | 3.0 | -2.5 | -8.2 | 3.005", "17.5 | 5.41 | 82.6 | 3.3 | -2.9 | -9.4 | 3.034", "20.0 | 5.36 | 99.4 | 3.7 | -3.2 | -10.7 | 3.066", "22.5 | 5.47 | 116.1 | 4.2 | -3.4 | -11.9 | 3.1", "23.8 | 5.48 | 124.4 | 4.4 | -3.5 | -12.6 | 3.118", "25.0 | 5.51 | 132.7 | 4.6 | -3.5 | -13.3 | 3.136", "27.5 | 5.64 | 149.2 | 5.2 | -3.6 | -14.5 | 3.174", "30.0 | 5.98 | 166.3 | 6.0 | -3.6 | -15.4 | 3.216", "32.5 | 6.38 | 184.3 | 7.0 | -3.7 | -16.1 | 3.26", "35.0 | 6.76 | 203.3 | 8.2 | -3.8 | -16.7 | 3.305", "37.5 | 7.07 | 223.2 | 9.5 | -3.7 | -17.3 | 3.351", "40.0 | 7.32 | 243.7 | 10.8 | -3.7 | -17.8 | 3.398", "42.5 | 7.53 | 264.8 | 12.3 | -3.7 | -18.2 | 3.445", "45.0 | 7.67 | 286.3 | 13.7 | -3.8 | -18.5 | 3.493", "47.5 | 7.76 | 308.0 | 15.4 | -3.9 | -18.6 | 3.542", "50.0 | 7.76 | 329.8 | 17.0 | -3.9 | -18.8 | 3.592", "52.5 | 7.65 | 351.4 | 18.6 | -3.9 | -19.1 | 3.641", "55.0 | 7.5 | 372.5 | 20.3 | -4.0 | -19.1 | 3.691"]}, "tests_of_stability_r2SCAN": {"columns": ["strain_percent", "lowest_phonon", "stiffness_of_the_softest_long_wave_GPa"], "rows": ["7.5 | 0.74 THz at q = (0.5, 0, 0) | 9.2", "10.0 | 0.23 THz at q = (0.5, 0, 0) | 10.4", "12.5 | 0.68i THz at q = (0.5, 0, 0) | 9.1", "20.0 | 1.28i THz at q = (0.5, 0, 0) | –", "27.5 | 1.40i THz at q = (0.5, 0, 0) | –", "42.5 | 2.21i THz at q = (0, 0.5, 0) | –"]}, "path_PBEsol_strain_percent_and_stress_GPa": "0.0 0.01; 1.0 0.57; 2.5 1.43; 5.0 2.5; 7.5 3.48; 10.0 4.57; 12.5 5.41; 15.0 5.98; 17.5 6.04; 20.0 6.15; 22.5 6.36; 23.8 6.4; 25.0 6.46; 27.5 6.68; 30.0 7.13; 32.5 7.65; 35.0 8.1; 37.5 8.46; 40.0 8.75; 42.5 8.97; 45.0 9.03", "path_RPBE_strain_percent_and_stress_GPa": "0.0 0.01; 1.0 0.43; 2.5 1.07; 5.0 1.92; 7.5 2.59; 10.0 3.33; 12.5 3.82; 13.8 3.97; 15.0 4.02; 17.5 3.92; 20.0 3.9; 22.5 4.06; 25.0 4.3; 27.5 4.53; 30.0 4.79; 32.5 5.04; 35.0 5.27; 37.5 5.49; 40.0 5.68; 42.5 5.83; 45.0 5.92; 47.5 5.94; 50.0 5.89; 52.5 5.77", "at_the_highest_stress_r2SCAN": {"space_group": "Cmcm (63)", "stresses_xx_yy_zz_yz_xz_xy_GPa_tension_positive": [0.0, 0.0, 7.76, 0.0, 0.0, 0.0], "bonds_in_the_cell_with_their_lengths_unstrained_and_here_ang": ["8 Au–Sn: 2.88 to 3.59", "4 Au–Sn: 2.88 to 2.77", "2 Au–Au: 2.80 to 2.69"], "new_neighbours_ang": ["2 Sn–Sn: 2.98"], "structure": {"cell_ang": [[0.0, 0.0, 6.536], [0.0, -3.063, -3.268], [5.388, 0.0, 0.0]], "atoms_ang": ["Au 0.000 0.000 0.000", "Au 2.694 0.000 0.000", "Sn 1.347 -2.425 0.000", "Sn 4.041 -0.638 3.268"]}}, "notes_on_the_results": {"doubts": ["In r²SCAN the structure changes abruptly, or the stress dips, just past 15.0% strain and 5.48 GPa, so its highest stress may be another form's.", "In RPBE the structure changes abruptly, or the stress dips, just past 15.0% strain and 4.02 GPa, so its highest stress may be another form's."]}, "run_times": ["r²SCAN relaxation of the crystal, in VASP (4 atoms): 704 s on 16 vCPUs (AMD EPYC).", "r²SCAN relaxations along the path, in VASP, 10 runs (4 atoms): 1,064 to 1,870 s each on 16 vCPUs (AMD EPYC, Intel Xeon).", "r²SCAN phonons and stiffness of the unstrained crystal, in VASP (32 atoms): 10,975 s on 32 vCPUs (Intel Xeon).", "r²SCAN phonons and stiffness of the strained crystal, in VASP, 6 runs (32 atoms): 12,469 to 27,765 s each on 32 vCPUs (AMD EPYC, Intel Xeon).", "PBEsol relaxation of the crystal, in VASP (4 atoms): 75 s on 16 vCPUs (AMD EPYC).", "PBEsol relaxations along the path, in VASP, 4 runs (4 atoms): 1,226 to 1,623 s each on 16 vCPUs (AMD EPYC).", "RPBE relaxation of the crystal, in VASP (4 atoms): 90 s on 16 vCPUs (AMD EPYC).", "RPBE relaxations along the path, in VASP, 5 runs (4 atoms): 685 to 1,554 s each on 16 vCPUs (AMD EPYC)."]}